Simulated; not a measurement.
{"material": "I4/mcm W₂B(001) on R-3 La₄Ti₃O₁₂(10-14)", "family": "metals on semiconductors and insulators", "design": {"substrate": "La4Ti3O12", "film": "W2B", "fit": 1}, "method": "One abrupt interface between two stoichiometric slabs in vacuum, at 0 K, with the film strained to the substrate. Indices are on the axes of each space group's standard setting. Each crystal was relaxed beforehand in r²SCAN+rVV10 in VASP. The learned potential PET-MAD ranked its faces and endings, and with D3 chose the arrangement, and but for magnetic metals and some other magnets set the film's thinning and inner displacements and each slab's far face, which DFT holds as they are. r²SCAN+rVV10 in our DFT code (PAW, 480 eV, dipole correction) relaxed up to 6 Å on each side of the interface, and the same atoms of each slab alone, for up to three pairs of endings. The values are those of the pair with the highest work of separation less the cost of its two cuts, which is the potential's less what the bare slabs gain in DFT. Band edges are those of the unstrained bulk crystals in HSE06, plus any spin–orbit shift from r²SCAN in VASP, lined up by the atoms' potentials in each slab's middle, and followed to the interface along any field there.", "check_against_measurements": {"summary": "The barriers were compared with published measurements on 249 pairs, whatever face was measured and with a pair's two barriers related by its measured gap, and were 0.45 eV off for electrons and 0.53 for holes (root mean square), with the largest misses on wide gaps. Their differences between two substrates under one metal beat predicting none, though for electrons only narrowly without the gaps of over 5 eV, but those between two metals on one substrate didn't: they were 0.44 eV off against 0.38, though 70% of those measured at 0.2 eV or more had the right sign. The works were compared with those of 62 pairs, mostly from liquid drops on ceramics or glass and then raised by 28% (the median by which the solid metals' calculated surface energies exceed their liquids' measured surface tensions), and were 0.76 J/m² too high on average, most of all on nitrides, SiC and diamond, and their differences were worse than predicting none (1.04 against 0.54 J/m²). The dipole is unchecked. Where two metals' barriers were calculated to differ by 0.65 eV or more, the measured difference was typically a third of that, so a ranking of metals is the calculation's, and may not hold in real contacts. The 25 electron barriers that were calculated at 0.6 eV or less, with 1.5 eV or more for holes, were 0.5 eV too low on average. About a fifth of the library was added after this comparison: most of its magnets, ordered alloys and semimetals, every crystal of over 24 atoms, and those with Pr, Nd or a noble gas. Eleven electron barriers with those metals, seven of them Cr's, were then 0.77 eV off, or 0.43 without Cr on BN, which was 2.2 eV too low. Three more were stopped unfinished.", "properties": {"electron barrier": {"bar": "missed, with an error in a change of substrate of 0.63 eV, against a bar of 0.40 and 1.31 for predicting no change", "least_change_taken_as_resolved": "0.65 eV"}, "hole barrier": {"bar": "missed, with an error in a change of substrate of 0.80 eV, against a bar of 0.40 and 1.71 for predicting no change", "least_change_taken_as_resolved": "0.8 eV"}}, "failed": {"a barrier's change between two metals on one substrate": "an error of 0.44 eV, against a bar of 0.40 and 0.38 for predicting no change", "work of separation": "an error in a change of 1.04 J/m², against a bar of 0.45 and 0.54 for predicting no change"}}, "known_limit": "Against measurements of liquid metals on crystals with a gap, this method's works of separation did worse than predicting no change. They are those of ideal, clean faces, and can be many times the measured ones, above all on diamond, SiC and nitrides. Our DFT code often warns that a k-mesh, which is shifted off Γ, lacks the crystal's symmetry. For 107 bulk crystals with that warning, the HSE06 gaps were within 0.1 eV of VASP's. Its effect on the slabs is untested.", "warnings": ["Nothing tests how far the two crystals would react in time, or whether this interface could be grown. Other faces, endings or oxygen contents can give very different values."], "caution": "Some of these results are doubtful; see the notes after them.", "substrate": {"formula": "La4Ti3O12", "space_group": "R-3", "lattice_lengths_A": [5.55, 5.55, 26.082], "face": "(10-14)", "cells_in_the_ending": 1, "outer_planes_before_relaxing": "LaO, O at 0.6 Å, TiO at 1.0 Å, LaO at 1.5 Å (the cut goes through a plane of La₂O₃, and leaves it partly filled, with LaO)", "on_the_relaxed_bare_face": "each element's outermost atom lies at a depth of 0.0 Å for O, 0.5 Å for La and 1.2 Å for Ti", "hse06_gap_eV": 4.5, "r2scan_rvv10_gap_without_spin_orbit_coupling_eV": 3.38, "spin_orbit_coupling_included": true, "bare_ionisation_energy_eV": 5.94, "bare_electron_affinity_eV": 1.44}, "film": {"formula": "W2B", "space_group": "I4/mcm", "lattice_lengths_A": [5.542, 5.542, 4.753], "face": "(001)", "cells_in_the_ending": 1, "outer_planes_before_relaxing": "W₄, B₂ at 1.2 Å, W₄ at 2.4 Å", "on_the_relaxed_bare_face": "each element's outermost atom lies at a depth of 0.0 Å for W and 0.9 Å for B", "note": "The lattice lengths are the unstrained crystal's, and the bare levels the strained film's.", "bare_work_function_eV": 5.22}, "fit": "2 cells of W₂B(001) on 1 of La₄Ti₃O₁₂(10-14), with [010] along [1-210], in 59.9 Å² and 155 atoms; the film is strained by +0.1% and −2.6% in the plane and +1.1% along its normal", "values": {"electron_barrier_eV": 1.0, "hole_barrier_eV": 3.5, "work_of_separation_J_per_m2": 1.6, "shortest_distance_across_A": 1.97, "interface_dipole_eV": 2.79}, "standard_errors": {}, "definitions": {"electron_barrier_eV": "The substrate's conduction edge less the Fermi level.", "hole_barrier_eV": "The Fermi level less the substrate's valence edge.", "work_of_separation_J_per_m2": "The energy to part the interface into two relaxed slabs, with the film still strained.", "shortest_distance_across_A": "The shortest distance between an atom of the substrate and one of the film.", "interface_dipole_eV": "How far joining raises the film's levels against the substrate's, from where a common vacuum level puts them."}, "search": ["the learned potential PET-MAD, with D3's dispersion, relaxed 64 placings of 6 pairs of endings, and has a work of separation of 1.85 J/m² for this one", "La₄Ti₃O₁₂ ends, before relaxing and in one cell of its face, in LaO, O at 0.6 Å, TiO at 1.0 Å, LaO at 1.5 Å (the cut goes through a plane of La₂O₃, and leaves it partly filled, with LaO)", "W₂B ends, before relaxing and in one cell of its face, in W₄, B₂ at 1.2 Å, W₄ at 2.4 Å"], "other_endings": ["in the same DFT with La₄Ti₃O₁₂ ending in O, LaO at 0.5 Å, TiO at 1.2 Å, LaO at 1.7 Å (the cut goes through a plane of La₂O₂, and leaves it partly filled, with LaO), which ranks 0.08 J/m² behind: electron barrier 0.51 eV, hole barrier 3.98 eV, dipole +2.35 eV and work of separation 1.48 J/m², with a bare ionisation energy of 6.86 eV for La₄Ti₃O₁₂ and W–O nearest across (its joined cell's furthest atom, of O, moved 0.67 Å; less sure, for charge in r²SCAN's own bands)", "in the same DFT with La₄Ti₃O₁₂ ending in O, LaO at 0.5 Å, TiO at 1.2 Å, LaO at 1.7 Å (the cut goes through a plane of La₂O₂, and leaves it partly filled, with LaO) and W₂B ending in B, W₄ at 1.2 Å, B₂ at 2.4 Å (the cut goes through a plane of B₂, and leaves it partly filled, with B), which ranks 0.21 J/m² behind: electron barrier 0.91 eV, hole barrier 3.58 eV, dipole +1.85 eV and work of separation 1.38 J/m², with a bare ionisation energy of 6.86 eV for La₄Ti₃O₁₂, a bare work function of 5.13 eV for W₂B and W–O nearest across (its joined cell's furthest atom, of B, moved 0.50 Å)"], "bonding": "shortest distance across 1.97 Å (W–O, the film's atom first); contacts within 1.17 times their covalent radii and 0.7 Å of both atoms' shortest: W–O 6.7 per nm² at 1.97–2.18 Å, W–La 5.0 per nm² at 2.70–3.40 Å, W–Ti 1.7 per nm² at 2.98 Å", "structure": {"cell_A": [[5.55, 0.0, 0.0], [0.0, 10.8, 0.0], [0.0, 0.0, 46.08]], "symbols": "La O O Ti O O La O O Ti O O La O O Ti O La O O La O Ti O O La O O Ti O O La O O Ti O La O O La O Ti O O La O O Ti O O La O O Ti O La O O La O Ti O O La O O Ti O O La O O Ti O La O O La O Ti O O La O O Ti O O La O O Ti O O La B B W W W W B B W W W W B B W W W W B B W W W W B B W W W W B B W W W W B B W W W W B B W W W W B B W W W W B B W W W W", "substrate_atoms": 95, "positions_from_the_learned_potential_A": [[5.2, 3.06, 7.61], [5.12, 5.25, 7.12], [4.41, 0.73, 8.15], [5.39, 6.6, 8.3], [1.58, 10.66, 8.44], [5.28, 8.52, 8.26], [2.61, 8.47, 8.97], [1.39, 6.42, 9.17], [1.19, 3.18, 9.14], [5.47, 10.43, 9.14], [4.17, 6.46, 9.61], [4.1, 3.35, 9.56], [2.75, 1.23, 10.0], [0.04, 1.12, 10.45], [3.86, 9.8, 10.38], [0.08, 3.11, 10.72], [1.11, 9.56, 10.83], [2.77, 5.04, 10.95], [2.55, 7.53, 11.34], [0.35, 4.85, 11.35], [0.01, 7.34, 11.54], [1.74, 2.7, 11.73], [2.74, 9.2, 12.07], [4.41, 2.78, 12.23], [2.99, 0.45, 12.53], [5.54, 0.2, 12.66], [4.38, 8.87, 12.99], [4.01, 6.05, 13.04], [2.77, 2.25, 13.27], [1.54, 9.25, 13.5], [1.17, 6.42, 13.55], [5.55, 4.16, 13.85], [2.45, 4.06, 13.92], [1.23, 1.69, 14.33], [2.77, 6.06, 14.44], [4.0, 2.02, 14.78], [0.0, 7.91, 15.06], [5.18, 10.45, 15.14], [3.14, 7.69, 15.27], [2.77, 10.23, 15.34], [4.32, 5.33, 15.63], [5.55, 1.28, 15.97], [1.55, 5.66, 16.08], [0.32, 3.28, 16.49], [2.77, 3.18, 16.56], [1.6, 0.92, 16.86], [1.24, 8.9, 16.91], [0.0, 5.1, 17.14], [4.31, 1.3, 17.37], [3.95, 9.27, 17.42], [2.77, 7.01, 17.72], [5.23, 6.92, 17.78], [4.0, 4.54, 18.2], [0.0, 8.91, 18.3], [1.23, 4.87, 18.64], [2.77, 10.76, 18.93], [2.41, 2.5, 19.0], [0.37, 10.54, 19.14], [0.0, 2.28, 19.21], [1.55, 8.18, 19.5], [2.77, 4.13, 19.84], [4.32, 8.51, 19.94], [3.1, 6.13, 20.36], [0.0, 6.04, 20.43], [4.38, 3.77, 20.73], [4.01, 0.95, 20.77], [2.77, 7.95, 21.01], [1.56, 4.18, 21.28], [1.18, 1.33, 21.3], [5.52, 9.91, 21.57], [2.41, 9.77, 21.71], [1.27, 7.4, 22.11], [2.76, 0.96, 22.19], [4.08, 7.88, 22.43], [5.54, 2.88, 22.75], [5.14, 5.34, 22.85], [3.13, 2.55, 23.04], [2.74, 5.15, 23.46], [4.16, 0.09, 23.56], [5.5, 7.0, 23.52], [1.45, 0.53, 23.84], [0.33, 8.99, 24.31], [2.75, 8.94, 24.18], [1.37, 6.68, 24.68], [1.22, 3.71, 24.78], [5.55, 10.8, 24.99], [4.1, 6.98, 24.81], [3.93, 4.05, 25.22], [2.71, 1.88, 25.47], [5.15, 1.77, 25.47], [4.28, 9.97, 26.4], [5.42, 3.67, 26.05], [1.39, 10.69, 26.46], [0.08, 5.31, 27.13], [5.55, 7.62, 26.44], [2.42, 3.76, 38.96], [5.19, 6.45, 38.96], [1.46, 5.53, 38.21], [3.37, 1.98, 38.21], [4.23, 4.68, 38.21], [0.6, 2.83, 38.21], [5.19, 6.46, 37.01], [2.42, 3.76, 37.01], [4.23, 2.83, 35.82], [0.6, 4.68, 35.83], [1.46, 1.98, 35.83], [3.37, 5.53, 35.83], [2.42, 3.76, 34.59], [5.19, 6.46, 34.59], [1.47, 5.54, 33.43], [3.35, 1.96, 33.43], [4.25, 4.66, 33.44], [0.59, 2.85, 33.43], [5.19, 6.46, 32.31], [2.42, 3.75, 32.23], [4.26, 2.83, 31.03], [0.59, 4.68, 31.01], [1.46, 1.94, 31.03], [3.4, 5.53, 31.05], [2.41, 3.77, 29.88], [5.18, 6.44, 29.79], [1.51, 5.42, 28.62], [3.43, 2.14, 28.69], [4.17, 4.71, 28.62], [0.68, 2.67, 28.72], [2.42, 9.16, 38.96], [5.19, 1.05, 38.96], [1.46, 0.13, 38.21], [3.37, 7.38, 38.21], [4.23, 10.08, 38.21], [0.6, 8.23, 38.21], [5.19, 1.05, 37.01], [2.42, 9.16, 37.01], [4.23, 8.23, 35.82], [0.6, 10.08, 35.83], [1.46, 7.38, 35.83], [3.37, 0.13, 35.83], [2.42, 9.16, 34.59], [5.19, 1.06, 34.59], [1.47, 0.14, 33.42], [3.34, 7.36, 33.45], [4.24, 10.07, 33.41], [0.57, 8.27, 33.44], [5.19, 1.06, 32.29], [2.41, 9.17, 32.25], [4.24, 8.25, 31.08], [0.6, 10.09, 30.98], [1.48, 7.34, 31.1], [3.39, 0.15, 30.98], [2.44, 9.28, 29.77], [5.17, 0.92, 29.64], [1.48, 0.17, 28.36], [3.25, 7.42, 28.83], [4.16, 9.98, 28.37], [0.6, 8.27, 28.93]], "relaxed_positions_A": [[5.2, 3.06, 7.61], [5.12, 5.25, 7.12], [4.41, 0.73, 8.15], [5.39, 6.6, 8.3], [1.58, 10.66, 8.44], [5.28, 8.52, 8.26], [2.61, 8.47, 8.97], [1.39, 6.42, 9.17], [1.19, 3.18, 9.14], [5.47, 10.43, 9.14], [4.17, 6.46, 9.61], [4.1, 3.35, 9.56], [2.75, 1.23, 10.0], [0.04, 1.12, 10.45], [3.86, 9.8, 10.38], [0.08, 3.11, 10.72], [1.11, 9.56, 10.83], [2.77, 5.04, 10.95], [2.55, 7.53, 11.34], [0.35, 4.85, 11.35], [0.01, 7.34, 11.54], [1.74, 2.7, 11.73], [2.74, 9.2, 12.07], [4.41, 2.78, 12.23], [2.99, 0.45, 12.53], [5.54, 0.2, 12.66], [4.38, 8.87, 12.99], [4.01, 6.05, 13.04], [2.77, 2.25, 13.27], [1.54, 9.25, 13.5], [1.17, 6.42, 13.55], [5.55, 4.16, 13.85], [2.45, 4.06, 13.92], [1.23, 1.69, 14.33], [2.77, 6.06, 14.44], [4.0, 2.02, 14.78], [0.0, 7.91, 15.06], [5.18, 10.45, 15.14], [3.14, 7.69, 15.27], [2.77, 10.23, 15.34], [4.32, 5.33, 15.63], [5.55, 1.28, 15.97], [1.55, 5.66, 16.08], [0.32, 3.28, 16.49], [2.77, 3.18, 16.56], [1.6, 0.92, 16.86], [1.24, 8.9, 16.91], [0.0, 5.1, 17.14], [4.31, 1.3, 17.37], [3.95, 9.27, 17.42], [2.77, 7.01, 17.72], [5.23, 6.92, 17.78], [4.0, 4.54, 18.2], [0.0, 8.91, 18.3], [1.23, 4.87, 18.64], [2.77, 10.76, 18.93], [2.41, 2.5, 19.0], [0.37, 10.54, 19.14], [0.0, 2.28, 19.21], [1.55, 8.18, 19.5], [2.77, 4.13, 19.84], [4.32, 8.51, 19.94], [3.1, 6.13, 20.36], [0.0, 6.04, 20.43], [4.38, 3.77, 20.73], [4.01, 0.95, 20.77], [2.77, 7.95, 21.01], [1.57, 4.17, 21.26], [1.17, 1.33, 21.3], [5.52, 9.89, 21.61], [2.41, 9.77, 21.68], [1.24, 7.4, 22.07], [2.76, 0.96, 22.19], [4.05, 7.87, 22.44], [5.55, 2.85, 22.77], [5.15, 5.33, 22.84], [3.14, 2.55, 23.02], [2.74, 5.14, 23.46], [4.14, 0.1, 23.56], [5.5, 6.99, 23.51], [1.44, 0.55, 23.82], [0.33, 9.0, 24.25], [2.77, 8.95, 24.26], [1.38, 6.69, 24.65], [1.24, 3.7, 24.76], [5.58, 10.79, 25.02], [4.1, 6.96, 24.8], [3.96, 4.03, 25.2], [2.75, 1.85, 25.45], [5.18, 1.77, 25.48], [4.29, 9.94, 26.36], [5.47, 3.67, 26.04], [1.39, 10.68, 26.45], [0.02, 5.29, 27.12], [5.53, 7.6, 26.43], [2.41, 3.75, 39.02], [5.18, 6.44, 39.02], [1.45, 5.52, 38.27], [3.37, 1.97, 38.27], [4.23, 4.67, 38.27], [0.6, 2.82, 38.27], [5.19, 6.44, 37.07], [2.41, 3.74, 37.07], [4.23, 2.82, 35.88], [0.59, 4.67, 35.88], [1.45, 1.97, 35.89], [3.37, 5.52, 35.88], [2.41, 3.75, 34.65], [5.19, 6.45, 34.65], [1.46, 5.52, 33.48], [3.35, 1.96, 33.48], [4.22, 4.65, 33.49], [0.58, 2.83, 33.47], [5.17, 6.44, 32.32], [2.41, 3.73, 32.23], [4.26, 2.82, 31.07], [0.59, 4.68, 31.05], [1.47, 1.93, 31.08], [3.39, 5.53, 31.08], [2.41, 3.77, 29.89], [5.15, 6.42, 29.77], [1.44, 5.41, 28.66], [3.43, 2.06, 28.78], [4.14, 4.69, 28.65], [0.66, 2.73, 28.77], [2.41, 9.15, 39.02], [5.18, 1.04, 39.02], [1.45, 0.12, 38.27], [3.37, 7.37, 38.27], [4.23, 10.07, 38.27], [0.6, 8.22, 38.27], [5.19, 1.04, 37.07], [2.41, 9.15, 37.07], [4.23, 8.22, 35.88], [0.59, 10.07, 35.88], [1.45, 7.37, 35.89], [3.37, 0.12, 35.88], [2.41, 9.15, 34.65], [5.19, 1.05, 34.65], [1.46, 0.13, 33.45], [3.34, 7.37, 33.48], [4.23, 10.07, 33.45], [0.57, 8.25, 33.49], [5.17, 1.04, 32.29], [2.4, 9.17, 32.25], [4.26, 8.24, 31.1], [0.6, 10.09, 30.98], [1.47, 7.34, 31.14], [3.42, 0.16, 30.99], [2.47, 9.29, 29.77], [5.22, 0.9, 29.6], [1.56, 0.18, 28.39], [3.21, 7.39, 28.86], [4.14, 9.95, 28.37], [0.59, 8.27, 28.98]], "largest_force_eV_per_A": 0.075}, "notes_on_the_results": {"warnings": ["La₄Ti₃O₁₂'s bare levels, and so the dipole, are those of its partly filled plane, and may be far from a real surface's. So may the line-up, where the crystals hardly bond."]}, "run_times": ["structure search with the learned potential PET-MAD and D3 (155 atoms): 1,030 s on 16 vCPUs (AMD EPYC).", "r²SCAN+rVV10 potentials and edges of a bulk crystal in our DFT code (19 atoms): 8 s on 16 vCPUs (AMD EPYC).", "HSE06 band edges of a bulk crystal in our DFT code (19 atoms): 15 s on 60 vCPUs (AMD EPYC).", "r²SCAN+rVV10 relaxation of a slab in our DFT code, 8 runs (60 to 155 atoms): 108 to 1,824 s each on 16 vCPUs (AMD EPYC, Intel Xeon).", "r²SCAN+rVV10 single point of a slab in our DFT code, 3 runs (155 atoms): 241 to 294 s each on 60 vCPUs (Intel Xeon).", "r²SCAN+rVV10 single point of a slab in our DFT code, 4 runs (60 to 95 atoms): 64 to 312 s each on 16 vCPUs (Intel Xeon)."]}